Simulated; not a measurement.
{"series": "Whole layers of Mg", "what_changes": "the substrate", "about": "These values are gathered from the members' own records, and the series may have further members that aren't given here. A pair of members is compared in the methods that have both. The methods disagree on it if two put it in opposite orders, each by more than any stated margin, and it's otherwise too close to tell if one is within that margin. Signs are counted likewise. A percentage is null where the mean size is within the margin. Agreement between methods doesn't show that they're right.", "quantities": [{"quantity": "layer 1's energy per atom over the bulk metal, in eV", "methods_and_checks": ["Slab DFT in our DFT code, on pseudomorphic layers in the face's smallest cell, whose stacking r²SCAN+rVV10 chose and each method relaxed (VASP's values are single points). A negative first layer wets. This method missed our own mark against measurements. In r²SCAN+rVV10 the first layer's sign gave the observed growth in 29 of 35 pairs, and wrongly said 'wets' in 1 and 'does not wet' in 5, while guessing that metals alone are wetted gets 29. Most of the latter misses are cobalt's. Real growth needn't be in equilibrium, and no nitride or carbide was among those pairs. On twelve of their own faces, metals' layers, which should be zero, were within 0.04 eV of it (about 1% of their cohesive energies). The smallest cell can hold a layer that isn't stable. "], "members": [{"member": "Hf(0001)", "note": "Its own record lists doubts.", "r²SCAN+rVV10": -0.48, "PBEsol": -0.45, "rev-vdW-DF2": -0.45, "RPBE": -0.4}, {"member": "Mo(100)", "note": "Its own record lists doubts.", "r²SCAN+rVV10": -1.24, "PBEsol": -1.2, "rev-vdW-DF2": -1.19, "RPBE": -1.03}, {"member": "Nb(100)", "r²SCAN+rVV10": -0.77, "PBEsol": -0.78, "rev-vdW-DF2": -0.77, "RPBE": -0.64}, {"member": "Ta(100)", "r²SCAN+rVV10": -0.8, "PBEsol": -0.78, "rev-vdW-DF2": -0.76, "RPBE": -0.65}, {"member": "Ti(0001)", "note": "Its own record lists doubts.", "r²SCAN+rVV10": -0.32, "PBEsol": -0.35, "rev-vdW-DF2": -0.36, "RPBE": -0.3}, {"member": "TiN(111), with a full layer of O in the places of the next N", "r²SCAN+rVV10": -0.22, "PBEsol": -0.19, "rev-vdW-DF2": -0.31, "RPBE": -0.04}, {"member": "V(100)", "note": "Its own record lists doubts.", "r²SCAN+rVV10": -0.57, "PBEsol": -0.53, "rev-vdW-DF2": -0.53, "RPBE": -0.44}, {"member": "W(100)", "note": "Its own record lists doubts.", "r²SCAN+rVV10": -1.46, "PBEsol": -1.37, "rev-vdW-DF2": -1.33, "RPBE": -1.21}, {"member": "Zr(0001)", "note": "Its own record lists doubts.", "r²SCAN+rVV10": -0.43, "PBEsol": -0.43, "rev-vdW-DF2": -0.43, "RPBE": -0.38}, {"member": "bare MgO(100)", "r²SCAN+rVV10": 0.46, "PBEsol": 0.43, "rev-vdW-DF2": 0.41}, {"member": "bare TaC(100)", "r²SCAN+rVV10": -0.28, "PBEsol": -0.27, "rev-vdW-DF2": -0.28, "RPBE": -0.08}, {"member": "bare TiC(100)", "r²SCAN+rVV10": -0.48, "PBEsol": -0.48, "rev-vdW-DF2": -0.5, "RPBE": -0.29}, {"member": "bare TiN(100)", "r²SCAN+rVV10": -0.03, "PBEsol": -0.02, "rev-vdW-DF2": -0.06, "RPBE": 0.19}, {"member": "bare TiN(111), ending in Ti", "note": "Its own record lists doubts.", "r²SCAN+rVV10": -0.62, "PBEsol": -0.63, "rev-vdW-DF2": -0.63, "RPBE": -0.51}, {"member": "bare ZrN(100)", "r²SCAN+rVV10": -0.13, "PBEsol": -0.11, "rev-vdW-DF2": -0.14, "RPBE": 0.08}, {"member": "bare cubic TaN(100)", "note": "Its own record lists doubts.", "r²SCAN+rVV10": -0.5, "PBEsol": -0.21, "rev-vdW-DF2": -0.33, "RPBE": -0.25}, {"member": "monolayer WSe₂", "r²SCAN+rVV10": 0.48, "PBEsol": 0.46, "rev-vdW-DF2": 0.39}], "agreement": {"margin": 0.04, "all methods": {"on_each_member's_sign": {"agree": 14, "disagree": 2, "too_close_to_tell": 1}, "on_each_pair's_order": {"agree": 120, "disagree": 5, "too_close_to_tell": 11}}, "PBEsol against r²SCAN+rVV10": {"on_each_member's_sign": {"agree": 16, "disagree": 0, "too_close_to_tell": 1}, "on_each_pair's_order": {"agree": 125, "disagree": 3, "too_close_to_tell": 8}, "mean_difference": 0.0282, "mean_absolute_difference_as_percent_of_the_mean_size": 7.3, "mean_absolute_difference_in_changes_between_members_as_percent_of_their_mean_size": 11.3}, "rev-vdW-DF2 against r²SCAN+rVV10": {"on_each_member's_sign": {"agree": 16, "disagree": 0, "too_close_to_tell": 1}, "on_each_pair's_order": {"agree": 124, "disagree": 1, "too_close_to_tell": 11}, "mean_difference": 0.00706, "mean_absolute_difference_as_percent_of_the_mean_size": 8.6, "mean_absolute_difference_in_changes_between_members_as_percent_of_their_mean_size": 13.3}, "RPBE against r²SCAN+rVV10": {"on_each_member's_sign": {"agree": 12, "disagree": 1, "too_close_to_tell": 2}, "on_each_pair's_order": {"agree": 93, "disagree": 3, "too_close_to_tell": 9}, "mean_difference": 0.159, "mean_absolute_difference_as_percent_of_the_mean_size": 28.6, "mean_absolute_difference_in_changes_between_members_as_percent_of_their_mean_size": 19.0}}}, {"quantity": "layer 2's energy per atom over the bulk metal, in eV", "methods_and_checks": ["Slab DFT in our DFT code, on pseudomorphic layers in the face's smallest cell, whose stacking r²SCAN+rVV10 chose and each method relaxed (VASP's values are single points). A negative first layer wets. This method missed our own mark against measurements. In r²SCAN+rVV10 the first layer's sign gave the observed growth in 29 of 35 pairs, and wrongly said 'wets' in 1 and 'does not wet' in 5, while guessing that metals alone are wetted gets 29. Most of the latter misses are cobalt's. Real growth needn't be in equilibrium, and no nitride or carbide was among those pairs. On twelve of their own faces, metals' layers, which should be zero, were within 0.04 eV of it (about 1% of their cohesive energies). The smallest cell can hold a layer that isn't stable. "], "members": [{"member": "Hf(0001)", "note": "Its own record lists doubts.", "r²SCAN+rVV10": -0.12, "PBEsol": -0.1, "rev-vdW-DF2": -0.1, "RPBE": -0.11}, {"member": "Mo(100)", "note": "Its own record lists doubts.", "r²SCAN+rVV10": 0.01, "PBEsol": 0.04, "rev-vdW-DF2": 0.02, "RPBE": 0.04}, {"member": "Nb(100)", "r²SCAN+rVV10": 0.01, "PBEsol": 0.04, "rev-vdW-DF2": 0.03, "RPBE": 0.04}, {"member": "Ta(100)", "r²SCAN+rVV10": -0.03, "PBEsol": 0.01, "rev-vdW-DF2": 0.0, "RPBE": 0.01}, {"member": "Ti(0001)", "note": "Its own record lists doubts.", "r²SCAN+rVV10": -0.02, "PBEsol": 0.0, "rev-vdW-DF2": -0.01, "RPBE": -0.02}, {"member": "TiN(111), with a full layer of O in the places of the next N", "r²SCAN+rVV10": -0.04, "PBEsol": -0.07, "rev-vdW-DF2": -0.04, "RPBE": 0.04}, {"member": "V(100)", "note": "Its own record lists doubts.", "r²SCAN+rVV10": 0.08, "PBEsol": 0.09, "rev-vdW-DF2": 0.08, "RPBE": 0.09}, {"member": "W(100)", "note": "Its own record lists doubts.", "r²SCAN+rVV10": 0.01, "PBEsol": 0.02, "rev-vdW-DF2": 0.0, "RPBE": 0.03}, {"member": "Zr(0001)", "note": "Its own record lists doubts.", "r²SCAN+rVV10": -0.09, "PBEsol": -0.08, "rev-vdW-DF2": -0.09, "RPBE": -0.09}, {"member": "bare MgO(100)", "r²SCAN+rVV10": 0.11, "PBEsol": 0.11, "rev-vdW-DF2": 0.13}, {"member": "bare TaC(100)", "r²SCAN+rVV10": -0.03, "PBEsol": -0.02, "rev-vdW-DF2": -0.04, "RPBE": -0.02}, {"member": "bare TiC(100)", "r²SCAN+rVV10": 0.05, "PBEsol": 0.06, "rev-vdW-DF2": 0.06, "RPBE": 0.08}, {"member": "bare TiN(100)", "r²SCAN+rVV10": 0.07, "PBEsol": 0.07, "rev-vdW-DF2": 0.07, "RPBE": 0.08}, {"member": "bare TiN(111), ending in Ti", "note": "Its own record lists doubts.", "r²SCAN+rVV10": -0.05, "PBEsol": -0.05, "rev-vdW-DF2": -0.05, "RPBE": -0.02}, {"member": "bare ZrN(100)", "r²SCAN+rVV10": 0.02, "PBEsol": 0.03, "rev-vdW-DF2": 0.02, "RPBE": 0.02}, {"member": "bare cubic TaN(100)", "note": "Its own record lists doubts.", "r²SCAN+rVV10": 0.23, "PBEsol": 0.02, "rev-vdW-DF2": 0.11, "RPBE": 0.22}, {"member": "monolayer WSe₂", "r²SCAN+rVV10": 0.08, "PBEsol": 0.07, "rev-vdW-DF2": 0.08}], "agreement": {"margin": 0.04, "all methods": {"on_each_member's_sign": {"agree": 7, "disagree": 0, "too_close_to_tell": 10}, "on_each_pair's_order": {"agree": 66, "disagree": 6, "too_close_to_tell": 64}}, "PBEsol against r²SCAN+rVV10": {"on_each_member's_sign": {"agree": 8, "disagree": 0, "too_close_to_tell": 9}, "on_each_pair's_order": {"agree": 74, "disagree": 4, "too_close_to_tell": 58}, "mean_difference": -0.00294, "mean_absolute_difference_as_percent_of_the_mean_size": 42.9, "mean_absolute_difference_in_changes_between_members_as_percent_of_their_mean_size": 45.6}, "rev-vdW-DF2 against r²SCAN+rVV10": {"on_each_member's_sign": {"agree": 9, "disagree": 0, "too_close_to_tell": 8}, "on_each_pair's_order": {"agree": 88, "disagree": 0, "too_close_to_tell": 48}, "mean_difference": -0.00118, "mean_absolute_difference_as_percent_of_the_mean_size": 24.8, "mean_absolute_difference_in_changes_between_members_as_percent_of_their_mean_size": 28.3}, "RPBE against r²SCAN+rVV10": {"on_each_member's_sign": {"agree": 6, "disagree": 0, "too_close_to_tell": 9}, "on_each_pair's_order": {"agree": 59, "disagree": 0, "too_close_to_tell": 46}, "mean_difference": 0.0193, "mean_absolute_difference_as_percent_of_the_mean_size": 36.0, "mean_absolute_difference_in_changes_between_members_as_percent_of_their_mean_size": 26.7}}}, {"quantity": "the first layer buried under the substrate's top one, over lying on it, in eV per atom", "methods_and_checks": ["Slab DFT in our DFT code, on pseudomorphic layers in the face's smallest cell, whose stacking r²SCAN+rVV10 chose and each method relaxed (VASP's values are single points). A negative first layer wets. This method missed our own mark against measurements. In r²SCAN+rVV10 the first layer's sign gave the observed growth in 29 of 35 pairs, and wrongly said 'wets' in 1 and 'does not wet' in 5, while guessing that metals alone are wetted gets 29. Most of the latter misses are cobalt's. Real growth needn't be in equilibrium, and no nitride or carbide was among those pairs. On twelve of their own faces, metals' layers, which should be zero, were within 0.04 eV of it (about 1% of their cohesive energies). The smallest cell can hold a layer that isn't stable. "], "members": [{"member": "Hf(0001)", "note": "Its own record lists doubts.", "r²SCAN+rVV10": 0.95, "PBEsol": 0.93, "rev-vdW-DF2": 0.92, "RPBE": 0.82}, {"member": "Mo(100)", "note": "Its own record lists doubts.", "r²SCAN+rVV10": 2.97, "PBEsol": 3.04, "rev-vdW-DF2": 2.91, "RPBE": 2.75}, {"member": "Nb(100)", "r²SCAN+rVV10": 2.18, "PBEsol": 2.34, "rev-vdW-DF2": 2.26, "RPBE": 2.08}, {"member": "Ta(100)", "r²SCAN+rVV10": 2.63, "PBEsol": 2.67, "rev-vdW-DF2": 2.56, "RPBE": 2.43}, {"member": "Ti(0001)", "note": "Its own record lists doubts.", "r²SCAN+rVV10": 0.81, "PBEsol": 0.82, "rev-vdW-DF2": 0.81, "RPBE": 0.72}, {"member": "V(100)", "note": "Its own record lists doubts.", "r²SCAN+rVV10": 1.48, "PBEsol": 2.06, "rev-vdW-DF2": 1.94, "RPBE": 1.63}, {"member": "W(100)", "note": "Its own record lists doubts.", "r²SCAN+rVV10": 3.75, "PBEsol": 3.64, "rev-vdW-DF2": 3.47, "RPBE": 3.4}, {"member": "Zr(0001)", "note": "Its own record lists doubts.", "r²SCAN+rVV10": 0.75, "PBEsol": 0.76, "rev-vdW-DF2": 0.77, "RPBE": 0.67}], "agreement": {"margin": 0.04, "all methods": {"on_each_member's_sign": {"agree": 8, "disagree": 0}, "on_each_pair's_order": {"agree": 27, "disagree": 0, "too_close_to_tell": 1}}, "PBEsol against r²SCAN+rVV10": {"on_each_member's_sign": {"agree": 8, "disagree": 0}, "on_each_pair's_order": {"agree": 28, "disagree": 0}, "mean_difference": 0.0925, "mean_absolute_difference_as_percent_of_the_mean_size": 6.4, "mean_absolute_difference_in_changes_between_members_as_percent_of_their_mean_size": 15.8}, "rev-vdW-DF2 against r²SCAN+rVV10": {"on_each_member's_sign": {"agree": 8, "disagree": 0}, "on_each_pair's_order": {"agree": 27, "disagree": 0, "too_close_to_tell": 1}, "mean_difference": 0.015, "mean_absolute_difference_as_percent_of_the_mean_size": 6.4, "mean_absolute_difference_in_changes_between_members_as_percent_of_their_mean_size": 16.5}, "RPBE against r²SCAN+rVV10": {"on_each_member's_sign": {"agree": 8, "disagree": 0}, "on_each_pair's_order": {"agree": 28, "disagree": 0}, "mean_difference": -0.128, "mean_absolute_difference_as_percent_of_the_mean_size": 8.5, "mean_absolute_difference_in_changes_between_members_as_percent_of_their_mean_size": 12.1}}}]}